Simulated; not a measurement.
{"series": "Grain boundaries in TaC (rock salt): the misorientation of the (114) twin, on other planes through [1-10]", "what_changes": "the plane's inclination to (114)", "about": "These values are gathered from the members' own records, and the series may have further members that aren't given here. A pair of members is compared in the methods that have both. The methods disagree on it if two put it in opposite orders, each by more than any stated margin, and it's otherwise too close to tell if one is within that margin. Signs are counted likewise. A percentage is null where the mean size is within the margin. Agreement between methods doesn't show that they're right.", "quantities": [{"quantity": "the boundary's energy, in J/m²", "methods_and_checks": [{"for": ["0°, Σ9 (114)[1-10] symmetric tilt boundary", "90°, Σ9 (221)[1-10] symmetric tilt boundary"], "about": "DFT at 0 K in the DFT code, on the lowest form that a search with potentials found, but for any that was set aside. r²SCAN relaxed it, and PBEsol and RPBE are single points, scaled to their own bulk volumes. The boundary has the crystal's own composition. The parted faces keep the boundary's repeat, or a small multiple of it, with no larger reconstruction, and may keep part of the boundary. A larger repeat or a further search may find a weaker cut. Our energies of conducting compounds' boundaries have no lab check, as we found no usable measurement."}, {"for": ["35.3°, Σ9 (111)/(-1-15)[1-10] asymmetric tilt boundary"], "about": "DFT at 0 K in the DFT code, on the lowest form that a search with potentials found, but for any that was set aside. r²SCAN relaxed it, and PBEsol and RPBE are single points, scaled to their own bulk volumes. The boundary has the crystal's own composition. The parted faces keep the boundary's repeat, with no larger reconstruction, and may keep part of the boundary. A larger repeat or a further search may find a weaker cut. Our energies of conducting compounds' boundaries have no lab check, as we found no usable measurement."}], "members": [{"member": "0°, Σ9 (114)[1-10] symmetric tilt boundary", "r²SCAN": 2.154, "PBEsol": 2.144, "RPBE": 1.916}, {"member": "35.3°, Σ9 (111)/(-1-15)[1-10] asymmetric tilt boundary", "r²SCAN": 2.046, "PBEsol": 2.082, "RPBE": 1.834}, {"member": "90°, Σ9 (221)[1-10] symmetric tilt boundary", "r²SCAN": 2.394, "PBEsol": 2.423, "RPBE": 2.191}], "agreement": {"margin": 0.02, "all methods": {"on_each_member's_sign": {"agree": 3, "disagree": 0}, "on_each_pair's_order": {"agree": 3, "disagree": 0}}, "PBEsol against r²SCAN": {"on_each_member's_sign": {"agree": 3, "disagree": 0}, "on_each_pair's_order": {"agree": 3, "disagree": 0}, "mean_difference": 0.0183, "mean_absolute_difference_as_percent_of_the_mean_size": 1.1, "mean_absolute_difference_in_changes_between_members_as_percent_of_their_mean_size": 13.2}, "RPBE against r²SCAN": {"on_each_member's_sign": {"agree": 3, "disagree": 0}, "on_each_pair's_order": {"agree": 3, "disagree": 0}, "mean_difference": -0.218, "mean_absolute_difference_as_percent_of_the_mean_size": 9.9, "mean_absolute_difference_in_changes_between_members_as_percent_of_their_mean_size": 10.1}}}, {"quantity": "the work of separation, in J/m²", "methods_and_checks": [{"for": ["0°, Σ9 (114)[1-10] symmetric tilt boundary", "90°, Σ9 (221)[1-10] symmetric tilt boundary"], "about": "DFT at 0 K in the DFT code, on the lowest form that a search with potentials found, but for any that was set aside. r²SCAN relaxed it, and PBEsol and RPBE are single points, scaled to their own bulk volumes. The boundary has the crystal's own composition. The parted faces keep the boundary's repeat, or a small multiple of it, with no larger reconstruction, and may keep part of the boundary. A larger repeat or a further search may find a weaker cut. Our energies of conducting compounds' boundaries have no lab check, as we found no usable measurement."}, {"for": ["35.3°, Σ9 (111)/(-1-15)[1-10] asymmetric tilt boundary"], "about": "DFT at 0 K in the DFT code, on the lowest form that a search with potentials found, but for any that was set aside. r²SCAN relaxed it, and PBEsol and RPBE are single points, scaled to their own bulk volumes. The boundary has the crystal's own composition. The parted faces keep the boundary's repeat, with no larger reconstruction, and may keep part of the boundary. A larger repeat or a further search may find a weaker cut. Our energies of conducting compounds' boundaries have no lab check, as we found no usable measurement."}], "members": [{"member": "0°, Σ9 (114)[1-10] symmetric tilt boundary", "r²SCAN": 3.0, "PBEsol": 3.34, "RPBE": 2.41}, {"member": "35.3°, Σ9 (111)/(-1-15)[1-10] asymmetric tilt boundary", "r²SCAN": 3.97, "PBEsol": 4.46, "RPBE": 3.4}, {"member": "90°, Σ9 (221)[1-10] symmetric tilt boundary", "r²SCAN": 4.27, "PBEsol": 4.6, "RPBE": 3.51}], "agreement": {"margin": 0.04, "all methods": {"on_each_member's_sign": {"agree": 3, "disagree": 0}, "on_each_pair's_order": {"agree": 3, "disagree": 0}}, "PBEsol against r²SCAN": {"on_each_member's_sign": {"agree": 3, "disagree": 0}, "on_each_pair's_order": {"agree": 3, "disagree": 0}, "mean_difference": 0.387, "mean_absolute_difference_as_percent_of_the_mean_size": 10.3, "mean_absolute_difference_in_changes_between_members_as_percent_of_their_mean_size": 12.6}, "RPBE against r²SCAN": {"on_each_member's_sign": {"agree": 3, "disagree": 0}, "on_each_pair's_order": {"agree": 3, "disagree": 0}, "mean_difference": -0.64, "mean_absolute_difference_as_percent_of_the_mean_size": 17.1, "mean_absolute_difference_in_changes_between_members_as_percent_of_their_mean_size": 15.0}}}, {"quantity": "the excess volume, in Å³/Å²", "methods_and_checks": [{"for": ["0°, Σ9 (114)[1-10] symmetric tilt boundary", "90°, Σ9 (221)[1-10] symmetric tilt boundary"], "about": "DFT at 0 K in the DFT code, on the lowest form that a search with potentials found, but for any that was set aside. r²SCAN relaxed it, and PBEsol and RPBE are single points, scaled to their own bulk volumes. The boundary has the crystal's own composition. The parted faces keep the boundary's repeat, or a small multiple of it, with no larger reconstruction, and may keep part of the boundary. A larger repeat or a further search may find a weaker cut. Our energies of conducting compounds' boundaries have no lab check, as we found no usable measurement."}, {"for": ["35.3°, Σ9 (111)/(-1-15)[1-10] asymmetric tilt boundary"], "about": "DFT at 0 K in the DFT code, on the lowest form that a search with potentials found, but for any that was set aside. r²SCAN relaxed it, and PBEsol and RPBE are single points, scaled to their own bulk volumes. The boundary has the crystal's own composition. The parted faces keep the boundary's repeat, with no larger reconstruction, and may keep part of the boundary. A larger repeat or a further search may find a weaker cut. Our energies of conducting compounds' boundaries have no lab check, as we found no usable measurement."}], "members": [{"member": "0°, Σ9 (114)[1-10] symmetric tilt boundary", "r²SCAN": 0.37}, {"member": "35.3°, Σ9 (111)/(-1-15)[1-10] asymmetric tilt boundary", "r²SCAN": 0.33}, {"member": "90°, Σ9 (221)[1-10] symmetric tilt boundary", "r²SCAN": 0.29}]}]}